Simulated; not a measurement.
{"formula": "Ca3Pd2In2", "space_group": "Pbcm", "property": "orbital make-up of the electronic states", "method": {"name": "r²SCAN, with Löwdin's projections of the states", "program": "our DFT code", "known_error": "In our tests on 61 crystals, our DFT code and VASP agreed within 0.05 eV on a centre and 1 point on a share nine times in ten, but another choice of orbitals often changes a share by 10 to 60% of itself, and typically moves a centre by 0.1 eV, or by 0.3 for an early metal's d and 0.7 for a metal's p."}, "notes": ["Our DFT code projects the states on free atoms' orbitals, made orthogonal by Löwdin's method, and our own script averages over energy, so counts and shares are approximate.", "A shell's centre is the mean energy of the middle 80% of its filled states, over all its element's atoms, and its marks are the means around their 10% and 90% points. Its count includes its share of the bonds, so a formally empty shell has one too.", "Energies are from the Fermi level, and states are counted down to −12 eV, or −17 for In 5s and In 5p. A shell may have gaps between its marks, so its centre is a mean and needn't be a level. Weight in a distant band can pull a mark far out, and the centre too.", "Densities of states are of both spins, and are converged to about 5%, except beside narrow peaks and in dips. Those at the Fermi level are averaged over about 0.1 eV, so beside a steep edge they take in its tail.", "The rest of the states lies in shells that aren't named, such as most elements' outer s, or in no orbital, as between the atoms. Most metals' empty p shells aren't projected on, so their neighbours' counts and shares take in part of that weight.", "The empty d shell of Ca is projected on for the shares, and not for the counts.", "The d shell of Ca is wide enough to take in part of the neighbours' states, so its weight at the Fermi level can be too high.", "These states are calculated without spin–orbit coupling, which would split In 5p."], "values": {"filled_shells": {"Pd 4d": {"electrons_per_atom": 9.5, "centre_eV": -2.97, "lower_mark_eV": -3.7, "upper_mark_eV": -2.3}, "In 5s": {"electrons_per_atom": 1.5, "centre_eV": -5.48, "lower_mark_eV": -6.8, "upper_mark_eV": -1.6}, "In 5p": {"electrons_per_atom": 2.9, "centre_eV": -1.72, "lower_mark_eV": -3.7, "upper_mark_eV": -0.2}}, "states_at_the_fermi_level_per_eV_per_atom": 0.42, "mean_states_per_eV_per_atom_in_ranges_from_the_fermi_level": {"−1.5 to 0 eV": 0.49, "−0.3 to 0 eV": 0.59, "0 to 0.3 eV": 0.35, "0 to 1.5 eV": 0.55}, "shares_at_the_fermi_level_percent": {"In 5p": 54, "Ca 3d": 26, "Pd 4d": 8, "In 5s": 1, "the rest": 11}, "states_at_the_fermi_level_per_eV_per_atom_of_its_element": {"Ca 3d": 0.25, "Pd 4d": 0.11, "In 5s": 0.02, "In 5p": 0.79}}, "structure": {"cell": {"a": 5.947, "b": 8.214, "c": 14.381}, "sites": [["Ca", "4d", 0.1257, 0.2467, 0.25], ["Ca", "8e", 0.3471, 0.6029, 0.095], ["Pd", "8e", 0.1332, 0.5388, 0.5922], ["In", "4c", 0.1491, 0.25, 0], ["In", "4d", 0.371, 0.8996, 0.25]], "relaxed_in": "r²SCAN", "starting_structure": "a guess, made by putting other elements into another crystal's structure, and relaxing or resizing it with learned potentials"}, "ground_state": {"method": "r²SCAN", "program": "our DFT code", "energy_above_hull_meV_per_atom": 0, "magnetic_order": "none"}, "notes_on_the_results": {"notes": ["Within 1.5 eV of the Fermi level the density of states, per eV and atom and averaged over about 0.1 eV, is highest (0.72) at the upper end of that range. Within 1.5 eV of the Fermi level it is lowest (0.35) at +0.25 eV."]}, "run_times": {"this_property": ["Our DFT code, r²SCAN single point with density of states, 2 runs (28 atoms, 90 k-points, 440-point k-mesh for the density of states): 61 to 66 s each on 16 vCPUs (AMD EPYC).", "Of these, the runs added for the analysis of the shells (methods run: r²SCAN) used 16 vCPU-minutes.", "Of these, the runs added for the analysis of the Fermi level (methods run: r²SCAN) used 18 vCPU-minutes.", "A calculation may also rest on runs that weren't added for it."]}}